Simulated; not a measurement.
{"formula": "La(NO3)3", "space_group": "P2_1/c", "property": "Bader charges", "method": {"name": "r²SCAN+rVV10, with Bader's analysis of the density", "program": "our DFT code", "known_error": "In our tests on over 100 crystals, our DFT code's and VASP's mean charges of an element differed by 0.01 e in the median, and by about 0.3 e at most, in perchlorates, where our DFT code's match a calculation with all the electrons."}, "notes": ["Sites are numbered by element in the order of the structure's list, and are given only where an element's atoms differ by 0.05 e or more.", "A Bader charge is not an oxidation state: in a salt it's usually smaller, and in an alloy it also counts how the atoms share the space.", "Our own script averages the atoms' charges, and gives any maximum of the density on a bond between two like atoms of a non-metal or metalloid to those atoms.", "The remaining notes are on the crystal's structure and ground state.", "The gap in r²SCAN+rVV10 is typically 20 to 30% too narrow, by our tests."], "structure": {"cell": {"a": 10.994, "b": 6.404, "c": 10.081, "beta": 93.79}, "sites": [["La", "4e", 0.2396, 0.1698, 0.2095], ["N", "4e", -0.0017, 0.12, 0.6617], ["N", "4e", 0.2943, 0.7178, 0.1904], ["N", "4e", 0.3869, 0.2105, 0.9672], ["O", "4e", 0.0406, 0.2319, 0.5739], ["O", "4e", 0.0641, 0.083, 0.7666], ["O", "4e", 0.1063, 0.5479, 0.8539], ["O", "4e", 0.2247, 0.6949, 0.6034], ["O", "4e", 0.2689, 0.2134, 0.9555], ["O", "4e", 0.3173, 0.5281, 0.1822], ["O", "4e", 0.3412, 0.6763, 0.7845], ["O", "4e", 0.4363, 0.1545, 0.0751], ["O", "4e", 0.4427, 0.2345, 0.3713]], "relaxed_in": "r²SCAN+rVV10", "starting_structure": "a guess, made by putting other elements into another crystal's structure, and relaxing or resizing it with learned potentials"}, "values": {"mean_charges_e": {"La": 2.3, "N": 0.9, "O": -0.56}, "charges_of_unlike_sites_e": {"O1": -0.54, "O2": -0.57, "O3": -0.57, "O4": -0.55, "O5": -0.64, "O6": -0.6, "O7": -0.53, "O8": -0.51, "O9": -0.5}, "mean_basin_volumes_Å3": {"La": 17.7, "N": 5.8, "O": 15.3}}, "ground_state": {"method": "r²SCAN+rVV10", "program": "our DFT code", "energy_above_hull_meV_per_atom": 0, "magnetic_order": "none"}, "notes_on_the_results": {"notes": ["The basins leave out 2% of the cell, where the density is under 0.001 electrons per bohr³."]}, "run_times": {"this_property": ["Our DFT code, r²SCAN+rVV10 single point with Bader charges (52 atoms, 60 k-points): 41 s on 16 vCPUs (AMD EPYC)."]}}